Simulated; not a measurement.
{"subject": "Diffusion of the Rh vacancy along the Σ3 (111)[1-10] symmetric tilt boundary of RhAl (CsCl type)", "series": ["Vacancies, alone or with a guest, diffusing along the Σ3 (111)[1-10] symmetric tilt boundary of RhAl (CsCl type), in which the moving element changes", "Diffusion of the Rh vacancy along grain boundaries of RhAl (CsCl type), in which the boundary changes"], "method": "Plane-wave PAW r²SCAN, at a cutoff of 450 eV, with no spin–orbit coupling, zero-point energy, tunnelling or entropy. The periodic cell has 112 sites and one defect, 8.4 Å from its images. Its size is fixed, as are the atoms at its second boundary, 12.4 Å away. The perfect crystal's cell has 128 sites, and meshes that are about as dense. The perfect crystal's lowest form was also relaxed in r²SCAN in a cell of 432 sites. That changes its lowest energy by -0.10 eV in r²SCAN, and the segregation energies count from there. PBEsol and RPBE take r²SCAN's change. The perfect crystal's barriers are still the smaller cell's. A learned potential proposed the defect's forms and the hops between them, some of several atoms at once, within about 4.5 Å of the boundary. An optimiser of ours then relaxed on r²SCAN's forces the forms that might be lowest, and the forms and saddles of the lowest routes, aiming at 0.03 eV/Å, on 6 k-points and with a Gaussian smearing of 0.25 eV. Those runs had no spin. Each relaxed hop was traced from end to end, in steps that move no atom by more than about 1 Å, so a short one may have no points but its ends and its top. No frequencies were calculated. Each energy is a single point on 39 k-points, with a search for lower electronic states, extrapolated from a smearing of 0.15 eV. There the program solves a few k-points and interpolates to the rest, and the search's trials take a coarser mesh. The other methods are such single points on r²SCAN's deciding structures, on 39 k-points, scaled to their own volume of RhAl: PBEsol (360 eV, lengths × 0.9977) and RPBE (360 eV, lengths × 1.0142). Lengths, charges and moments are r²SCAN's. A route is a chain of hops that carries the defect on without end, at least partly along the named direction, and its migration barrier is its highest point over that defect's lowest form. Either element could hop into the vacancy, making antisites near it (up to three in the search's starts), so the defect is any such group that lacks one Rh atom, and it travels whole. Routes that need a second vacancy are left out. The clean boundary has the crystal's composition, and a strongly bound defect may mean that a real one doesn't. Each migration barrier counts from the lowest state in its own cell, so where the boundary binds the mover it can have a higher one than the crystal and still carry more.", "known_errors": "In random cases without a gap, a second search, twice as hard and on another potential, changed the easiest direction's value by 0.03 eV on average (2% of the mean value), and by over 0.1 eV in 4 of 32, and the other direction's by 0.02 eV on average (1% of the mean value), and by over 0.1 eV in 3 of 32. In tests, mostly of metals' grain boundaries, a new search in a cell of about twice the area changed the easiest direction's value by 0.15 eV on average (8% of the mean value), and by over 0.1 eV in 7 of 12, and the other direction's by 0.13 eV on average (6% of the mean value), and by over 0.1 eV in 3 of 11. One ordered boundary or interface at 0 K isn't a real one, which is more disordered and has many routes. ", "lab_check": "Too few measurements could be compared to pass or fail our migration barriers in conducting compounds. The mean error of r²SCAN was 1.56 eV for 3 loosely measured activation energies of guests in films of TiN (205% of their size, with all of ours too high). Such measurements disagree widely, and a film may have open gaps between its grains.", "clean_boundary": {"method": "r²SCAN", "crystal": "CsCl type", "sigma": 3, "disorientation_deg": 60.0, "energy_J_m2": 1.667, "excess_volume_A": 0.4, "work_of_separation_J_m2": 3.26, "roomiest_hole_radius_A": 2.08, "roomiest_hole_radius_in_the_bulk_A": 1.67, "repeat_in_coincidence_cells": 1, "found_by": "A search of 989 trials on interatomic potentials, ranked by the learned PET-MAD, varied the grains' slide, the boundary's number of atoms and its repeat, at the crystal's composition. r²SCAN relaxed the lowest candidates, and this is the lowest of those that ended soundly, or the simplest that ties with it."}, "in_the_perfect_crystal": [{"defect": "the Rh vacancy", "searched": {"PET-MAD": {"starts": 131, "forms": 62, "paths": 31}, "r²SCAN": {"forms": 7, "paths": 1}}, "forms": [{"form": "A", "emptiest_Rh_site_before_it_was_emptied": {"neighbours_A": {"Al": [2.58, 2.58, 2.58, 2.58, 2.58, 2.58, 2.58, 2.58], "Rh": [2.98, 2.98, 2.98, 2.98, 2.98, 2.98]}, "next_atom_beyond_those_A": 4.21, "Voronoi_volume_A3": 13.2}, "nearest_atom_to_that_site_now_A": 2.47, "over_the_lowest_form_eV": {"r²SCAN": 0.0}}, {"form": "B", "antisites": ["Al on Rh, 4.9 Å from the empty site"], "element_of_the_empty_site": "Al", "emptiest_Al_site_before_it_was_emptied": {"neighbours_A": {"Rh": [2.58, 2.58, 2.58, 2.58, 2.58, 2.58, 2.58, 2.58], "Al": [2.98, 2.98, 2.98, 2.98, 2.98, 2.98]}, "next_atom_beyond_those_A": 4.21, "Voronoi_volume_A3": 13.2}, "nearest_atom_to_that_site_now_A": 2.58, "over_the_lowest_form_eV": {"r²SCAN": 2.99}}, {"form": "C", "antisites": ["Al on Rh, 3.0 Å from the empty site", "Rh on Al, 2.6 Å from the empty site"], "element_of_the_empty_site": "Rh", "emptiest_Rh_site_before_it_was_emptied": {"neighbours_A": {"Al": [2.58, 2.58, 2.58, 2.58, 2.58, 2.58, 2.58, 2.58], "Rh": [2.98, 2.98, 2.98, 2.98, 2.98, 2.98]}, "next_atom_beyond_those_A": 4.21, "Voronoi_volume_A3": 13.2}, "nearest_atom_to_that_site_now_A": 2.12, "over_the_lowest_form_eV": {"r²SCAN": 3.67}}, {"form": "D", "antisites": ["Al on Rh, 4.2 Å from the empty site", "Rh on Al, 2.6 Å from the empty site"], "element_of_the_empty_site": "Rh", "emptiest_Rh_site_before_it_was_emptied": {"neighbours_A": {"Al": [2.58, 2.58, 2.58, 2.58, 2.58, 2.58, 2.58, 2.58], "Rh": [2.98, 2.98, 2.98, 2.98, 2.98, 2.98]}, "next_atom_beyond_those_A": 4.21, "Voronoi_volume_A3": 13.2}, "nearest_atom_to_that_site_now_A": 2.31, "over_the_lowest_form_eV": {"r²SCAN": 4.35}}, {"form": "E", "antisites": ["Al on Rh, 4.2 Å from the empty site", "Rh on Al, 4.9 Å from the empty site"], "element_of_the_empty_site": "Rh", "emptiest_Rh_site_before_it_was_emptied": {"neighbours_A": {"Al": [2.58, 2.58, 2.58, 2.58, 2.58, 2.58, 2.58, 2.58], "Rh": [2.98, 2.98, 2.98, 2.98, 2.98, 2.98]}, "next_atom_beyond_those_A": 4.21, "Voronoi_volume_A3": 13.2}, "nearest_atom_to_that_site_now_A": 2.37, "over_the_lowest_form_eV": {"r²SCAN": 4.45}}, {"form": "F", "antisites": ["Al on Rh, 5.2 Å from the empty site", "Rh on Al, 4.9 Å from the empty site"], "element_of_the_empty_site": "Rh", "emptiest_Rh_site_before_it_was_emptied": {"neighbours_A": {"Al": [2.58, 2.58, 2.58, 2.58, 2.58, 2.58, 2.58, 2.58], "Rh": [2.98, 2.98, 2.98, 2.98, 2.98, 2.98]}, "next_atom_beyond_those_A": 4.21, "Voronoi_volume_A3": 13.2}, "nearest_atom_to_that_site_now_A": 2.44, "over_the_lowest_form_eV": {"r²SCAN": 4.61}}, {"form": "G", "antisites": ["Al on Rh, 4.2 Å from the empty site", "Rh on Al, 2.6 Å from the empty site"], "element_of_the_empty_site": "Rh", "emptiest_Rh_site_before_it_was_emptied": {"neighbours_A": {"Al": [2.58, 2.58, 2.58, 2.58, 2.58, 2.58, 2.58, 2.58], "Rh": [2.98, 2.98, 2.98, 2.98, 2.98, 2.98]}, "next_atom_beyond_those_A": 4.21, "Voronoi_volume_A3": 13.2}, "nearest_atom_to_that_site_now_A": 2.21, "over_the_lowest_form_eV": {"r²SCAN": 4.9}}], "main_hops": [{"hop": 1, "between_forms": ["A", "A"], "atoms_that_move_A": [["Rh", 3.04]], "Rh_at_the_top": {"neighbours_A": {"Al": [2.32, 2.32, 2.32, 2.32]}, "next_atom_beyond_those_A": 3.32, "Voronoi_volume_A3": 16.8, "Bader_charge_e": -1.71}, "top_over_its_two_ends_eV": {"r²SCAN": [3.64, 3.64]}, "top_over_the_lowest_form_eV": {"r²SCAN": 3.64}}], "lowest_route_in_any_direction": {"hops_in_a_repeat": 1, "repeat_A": 2.98, "highest_hop": 1, "migration_barrier_eV": {"r²SCAN": 3.64, "PBEsol": 3.57, "RPBE": 3.2}}}], "at_the_boundary": [{"defect": "the Rh vacancy", "searched": {"PET-MAD": {"starts": 686, "forms": 254, "paths": 141}, "r²SCAN": {"forms": 8, "paths": 1}}, "forms": [{"form": "A", "emptiest_Rh_site_before_it_was_emptied": {"height_A": 1.93, "neighbours_A": {"Al": [2.53, 2.53, 2.53, 2.55, 2.55, 2.55, 2.55], "Rh": [2.99, 2.99, 2.99, 3.11, 3.11, 3.11]}, "next_atom_beyond_those_A": 3.87, "Voronoi_volume_A3": 14.4}, "nearest_atom_to_that_site_now_A": 2.39, "over_the_lowest_form_eV": {"r²SCAN": 0.0}}, {"form": "B", "emptiest_Rh_site_before_it_was_emptied": {"height_A": 3.68, "neighbours_A": {"Al": [2.46, 2.54, 2.56, 2.56, 2.56, 2.62, 2.62, 2.62], "Rh": [2.96, 2.96, 2.96, 2.99, 2.99, 2.99]}, "next_atom_beyond_those_A": 4.18, "Voronoi_volume_A3": 13.0}, "nearest_atom_to_that_site_now_A": 2.24, "over_the_lowest_form_eV": {"r²SCAN": 0.26}}, {"form": "C", "atoms_between_sites": ["Al"], "element_of_the_empty_site": "Al", "emptiest_Al_site_before_it_was_emptied": {"height_A": 1.22, "neighbours_A": {"Al": [2.45, 2.85, 2.85, 2.85], "Rh": [2.46, 2.53, 2.53, 2.53, 2.72, 2.72, 2.72]}, "next_atom_beyond_those_A": 3.99, "Voronoi_volume_A3": 13.6}, "nearest_atom_to_that_site_now_A": 1.92, "host_atoms_well_off_their_sites": 1, "over_the_lowest_form_eV": {"r²SCAN": 0.39}}, {"form": "D", "atoms_between_sites": ["Al"], "element_of_the_empty_site": "Al", "emptiest_Al_site_before_it_was_emptied": {"height_A": 1.22, "neighbours_A": {"Al": [2.45, 2.85, 2.85, 2.85], "Rh": [2.46, 2.53, 2.53, 2.53, 2.72, 2.72, 2.72]}, "next_atom_beyond_those_A": 3.99, "Voronoi_volume_A3": 13.6}, "nearest_atom_to_that_site_now_A": 1.9, "host_atoms_well_off_their_sites": 1, "over_the_lowest_form_eV": {"r²SCAN": 0.81}}, {"form": "E", "emptiest_Rh_site_before_it_was_emptied": {"height_A": 0.0, "neighbours_A": {"Al": [2.71, 2.71, 2.72, 2.72, 2.72, 2.72, 2.72, 2.72], "Rh": [3.11, 3.11, 3.11, 3.11, 3.11, 3.11]}, "next_atom_beyond_those_A": 4.21, "Voronoi_volume_A3": 16.2}, "nearest_atom_to_that_site_now_A": 2.68, "over_the_lowest_form_eV": {"r²SCAN": 0.86}}, {"form": "F", "antisites": ["Rh on Al, 2.5 Å from the empty site"], "atoms_between_sites": ["Al"], "element_of_the_empty_site": "Rh", "emptiest_Rh_site_before_it_was_emptied": {"height_A": 3.68, "neighbours_A": {"Al": [2.46, 2.54, 2.56, 2.56, 2.56, 2.62, 2.62, 2.62], "Rh": [2.96, 2.96, 2.96, 2.99, 2.99, 2.99]}, "next_atom_beyond_those_A": 4.18, "Voronoi_volume_A3": 13.0}, "nearest_atom_to_that_site_now_A": 2.12, "host_atoms_well_off_their_sites": 1, "over_the_lowest_form_eV": {"r²SCAN": 1.13}}, {"form": "G", "antisites": ["Rh on Al, 4.2 Å from the empty site"], "atoms_between_sites": ["Al", "Al"], "element_of_the_empty_site": "Al", "emptiest_Al_site_before_it_was_emptied": {"height_A": 1.22, "neighbours_A": {"Al": [2.45, 2.85, 2.85, 2.85], "Rh": [2.46, 2.53, 2.53, 2.53, 2.72, 2.72, 2.72]}, "next_atom_beyond_those_A": 3.99, "Voronoi_volume_A3": 13.6}, "nearest_atom_to_that_site_now_A": 2.05, "host_atoms_well_off_their_sites": 2, "over_the_lowest_form_eV": {"r²SCAN": 1.23}}, {"form": "H", "antisites": ["Al on Rh, 2.7 Å from the empty site"], "atoms_between_sites": ["Al"], "element_of_the_empty_site": "Al", "emptiest_Al_site_before_it_was_emptied": {"height_A": 1.22, "neighbours_A": {"Al": [2.45, 2.85, 2.85, 2.85], "Rh": [2.46, 2.53, 2.53, 2.53, 2.72, 2.72, 2.72]}, "next_atom_beyond_those_A": 3.99, "Voronoi_volume_A3": 13.6}, "nearest_atom_to_that_site_now_A": 1.3, "host_atoms_well_off_their_sites": 1, "over_the_lowest_form_eV": {"r²SCAN": 1.34}}], "main_hops": [{"hop": 1, "between_forms": ["A", "E"], "atoms_that_move_A": [["Rh", 3.16]], "Rh_at_the_top": {"height_A": 0.36, "neighbours_A": {"Al": [2.42, 2.42, 2.62, 2.63, 2.65], "Rh": [2.67]}, "next_atom_beyond_those_A": 3.15, "Voronoi_volume_A3": 18.4}, "top_over_its_two_ends_eV": {"r²SCAN": [2.12, 1.26]}, "top_over_the_lowest_form_eV": {"r²SCAN": 2.12}}], "lowest_route_along_[1-10]": {"hops_in_a_repeat": 2, "repeat_A": {"[1-10]": 2.11, "[11-2]": 3.65}, "highest_hop": 1, "migration_barrier_eV": {"r²SCAN": 2.12, "PBEsol": 2.04, "RPBE": 1.78}}, "lowest_route_along_[11-2]": {"hops_in_a_repeat": 2, "repeat_A": {"[1-10]": 2.11, "[11-2]": 3.65}, "highest_hop": 1, "migration_barrier_eV": {"r²SCAN": 2.12, "PBEsol": 2.04, "RPBE": 1.78}}}], "result": {"in the perfect crystal": {"migration_barrier_eV": {"r²SCAN": 3.64, "PBEsol": 3.57, "RPBE": 3.2}}, "along [1-10]": {"migration_barrier_eV": {"r²SCAN": 2.12, "PBEsol": 2.04, "RPBE": 1.78}}, "along [11-2]": {"migration_barrier_eV": {"r²SCAN": 2.12, "PBEsol": 2.04, "RPBE": 1.78}}, "segregation_energy_eV_negative_if_bound": {"r²SCAN": -0.12, "PBEsol": -0.11, "RPBE": -0.05}, "easiest_top_over_the_lowest_state_in_the_perfect_crystal_eV": {"r²SCAN": 2.0, "PBEsol": 1.93, "RPBE": 1.73}, "easiest_direction_less_the_perfect_crystal_eV": {"r²SCAN": -1.52, "PBEsol": -1.54, "RPBE": -1.42}, "agreement": "The methods agree on the sign. In r²SCAN, PBEsol and RPBE the migration barrier is lower along the boundary. They span 0.12 eV, or 8% of the largest.", "with_the_segregation_energy_counted": {"about": "That difference plus the segregation energy is the change in the activation energy of the flux that this defect carries, while it's dilute and in equilibrium with the perfect crystal. A strongly bound one soon fills its sites, and then gains less. Another defect may carry more.", "easiest_direction_less_the_perfect_crystal_eV": {"r²SCAN": -1.64, "PBEsol": -1.64, "RPBE": -1.47}, "agreement": "The methods agree on the sign. In r²SCAN, PBEsol and RPBE that flux has a lower activation energy along the boundary. They span 0.17 eV, or 10% of the largest."}, "log10_rates": {"about": "The common logarithm of (kT/h) exp(−E/kT), per second, with that migration barrier as E. The prefactor is assumed, and entropies and correlation are left out, so it may be off by a few powers of ten. It's for a defect that is already there.", "at_100_C": {"easiest direction": {"r²SCAN": -15.7, "PBEsol": -14.7, "RPBE": -11.2, "spread": 4.5}, "perfect crystal": {"r²SCAN": -36.3, "PBEsol": -35.3, "RPBE": -30.3, "spread": 6.0}}, "at_400_C": {"easiest direction": {"r²SCAN": -2.7, "PBEsol": -2.1, "RPBE": -0.2, "spread": 2.5}, "perfect crystal": {"r²SCAN": -14.1, "PBEsol": -13.6, "RPBE": -10.8, "spread": 3.3}}}}, "structures": {"of": "the Rh vacancy, at the boundary, relaxed in r²SCAN", "cell_A": [[8.4246, 0.0, 0.0], [4.2123, 7.2959, 0.0], [0.0, 0.0, 24.8671]], "boundary_at_z_A": 12.43, "symbols": "Al Al Al Al Al Al Al Al Rh Rh Rh Rh Rh Rh Rh Rh Rh Rh Rh Rh Al Al Al Al Al Al Al Al Al Al Al Al Al Al Al Al Al Al Al Al Al Al Al Al Al Al Al Al Al Al Al Al Al Al Al Al Al Al Al Al Al Al Al Al Al Al Al Al Rh Rh Rh Rh Rh Rh Rh Rh Rh Rh Rh Rh Rh Rh Rh Rh Rh Rh Rh Rh Rh Rh Rh Rh Rh Rh Rh Rh Rh Rh Rh Rh Rh Rh Rh Rh Rh Rh Rh Rh Rh Rh Rh", "lowest_form_A": [[0.0, 0.0, 1.22], [0.0, 0.0, 23.64], [2.11, 3.65, 1.22], [2.11, 3.65, 23.64], [4.21, 0.0, 1.22], [4.21, 0.0, 23.64], [6.32, 3.65, 1.22], [6.32, 3.65, 23.64], [2.11, 1.22, 0.0], [4.21, 2.43, 1.93], [4.21, 2.43, 22.93], [4.21, 4.86, 0.0], [6.32, 6.08, 1.93], [6.32, 6.08, 22.93], [6.32, 1.22, 0.0], [8.43, 2.43, 1.93], [8.43, 2.43, 22.93], [8.43, 4.86, 0.0], [10.53, 6.08, 1.93], [10.53, 6.08, 22.93], [2.11, 1.22, 2.72], [4.21, 2.43, 4.49], [0.0, -0.0, 6.22], [2.11, 1.21, 8.06], [4.19, 2.41, 9.73], [0.12, 0.06, 11.19], [-0.02, -0.02, 13.63], [4.2, 2.42, 15.13], [2.11, 1.21, 16.89], [0.0, -0.0, 18.64], [4.21, 2.43, 20.38], [2.11, 1.22, 22.15], [4.21, 4.86, 2.71], [6.32, 6.08, 4.49], [2.11, 3.65, 6.22], [4.21, 4.86, 7.96], [6.32, 6.1, 9.72], [2.11, 3.51, 11.19], [2.11, 3.66, 13.62], [6.32, 6.08, 15.13], [4.21, 4.86, 16.9], [2.11, 3.64, 18.64], [6.32, 6.08, 20.38], [4.21, 4.86, 22.15], [6.32, 1.22, 2.71], [8.43, 2.43, 4.49], [4.21, -0.0, 6.22], [6.32, 1.21, 7.96], [8.45, 2.41, 9.72], [4.1, 0.06, 11.19], [4.23, -0.02, 13.63], [8.43, 2.42, 15.13], [6.32, 1.21, 16.9], [4.21, -0.0, 18.64], [8.43, 2.43, 20.38], [6.32, 1.22, 22.15], [8.42, 4.86, 2.71], [10.53, 6.08, 4.48], [6.32, 3.65, 6.23], [8.43, 4.86, 7.96], [10.53, 6.08, 9.75], [6.32, 3.64, 11.2], [6.32, 3.64, 13.65], [10.53, 6.07, 15.13], [8.43, 4.86, 16.9], [6.32, 3.64, 18.64], [10.53, 6.08, 20.38], [8.43, 4.86, 22.15], [0.0, -0.0, 3.68], [2.11, 1.22, 5.37], [4.21, 2.43, 7.09], [-0.01, -0.01, 8.76], [4.25, 2.45, 12.44], [2.11, 1.21, 14.32], [0.0, -0.0, 16.1], [4.21, 2.43, 17.78], [2.11, 1.21, 19.5], [0.0, 0.0, 21.18], [2.11, 3.65, 3.68], [4.22, 4.86, 5.36], [6.32, 6.08, 7.09], [2.11, 3.66, 8.76], [4.21, 4.86, 10.52], [6.32, 6.04, 12.44], [4.22, 4.85, 14.37], [2.11, 3.64, 16.1], [6.32, 6.08, 17.78], [4.21, 4.86, 19.5], [2.11, 3.65, 21.18], [4.21, -0.0, 3.68], [6.32, 1.23, 5.36], [8.43, 2.42, 7.09], [4.23, -0.01, 8.76], [6.32, 1.2, 10.52], [8.39, 2.45, 12.44], [6.32, 1.22, 14.37], [4.21, -0.0, 16.1], [8.42, 2.43, 17.78], [6.32, 1.21, 19.5], [4.21, 0.0, 21.18], [6.32, 3.65, 3.68], [8.42, 4.86, 5.36], [10.53, 6.08, 7.04], [6.32, 3.64, 8.76], [8.43, 4.86, 10.52], [10.53, 6.08, 12.43], [8.42, 4.85, 14.37], [6.32, 3.64, 16.1], [10.53, 6.08, 17.78], [8.43, 4.86, 19.5], [6.32, 3.65, 21.19]], "top_of_the_easiest_route_A": [[0.0, 0.0, 1.22], [0.0, 0.0, 23.64], [2.11, 3.65, 1.22], [2.11, 3.65, 23.64], [4.21, 0.0, 1.22], [4.21, 0.0, 23.64], [6.32, 3.65, 1.22], [6.32, 3.65, 23.64], [2.11, 1.22, 0.0], [4.21, 2.43, 1.93], [4.21, 2.43, 22.93], [4.21, 4.86, 0.0], [6.32, 6.08, 1.93], [6.32, 6.08, 22.93], [6.32, 1.22, 0.0], [8.43, 2.43, 1.93], [8.43, 2.43, 22.93], [8.43, 4.86, 0.0], [10.53, 6.08, 1.93], [10.53, 6.08, 22.93], [2.11, 1.22, 2.71], [4.22, 2.44, 4.48], [0.02, 0.01, 6.21], [2.12, 1.22, 8.01], [4.15, 2.39, 9.77], [0.17, 0.1, 11.19], [-0.07, -0.05, 13.65], [4.16, 2.4, 15.09], [2.08, 1.2, 16.96], [-0.02, -0.02, 18.66], [4.2, 2.42, 20.39], [2.1, 1.21, 22.16], [4.22, 4.86, 2.71], [6.33, 6.09, 4.48], [2.12, 3.66, 6.2], [4.23, 4.87, 7.95], [6.33, 6.14, 9.7], [2.05, 3.76, 11.15], [2.06, 3.62, 13.63], [6.28, 6.05, 15.17], [4.19, 4.85, 16.92], [2.09, 3.64, 18.65], [6.31, 6.07, 20.4], [4.21, 4.86, 22.16], [6.32, 1.22, 2.71], [8.44, 2.44, 4.48], [4.23, 0.01, 6.2], [6.33, 1.22, 7.95], [8.49, 2.4, 9.7], [4.29, -0.11, 11.15], [4.17, -0.04, 13.63], [8.38, 2.4, 15.17], [6.29, 1.19, 16.92], [4.2, -0.01, 18.65], [8.41, 2.43, 20.4], [6.31, 1.21, 22.16], [8.43, 4.86, 2.7], [10.54, 6.08, 4.47], [6.33, 3.65, 6.22], [8.44, 4.87, 7.9], [10.59, 6.11, 9.68], [6.39, 3.68, 11.18], [6.35, 3.66, 13.67], [10.52, 6.06, 15.15], [8.4, 4.85, 16.93], [6.3, 3.63, 18.66], [10.52, 6.07, 20.39], [8.42, 4.86, 22.16], [0.01, 0.0, 3.67], [2.12, 1.22, 5.35], [4.22, 2.43, 7.07], [0.02, 0.01, 8.73], [3.02, 1.73, 12.08], [2.0, 1.15, 14.48], [-0.04, -0.02, 16.16], [4.19, 2.42, 17.81], [2.09, 1.2, 19.52], [-0.01, -0.01, 21.2], [2.12, 3.65, 3.67], [4.24, 4.86, 5.35], [6.34, 6.09, 7.06], [2.12, 3.67, 8.72], [4.24, 4.87, 10.48], [6.32, 6.03, 12.44], [4.2, 4.82, 14.4], [2.09, 3.62, 16.11], [6.31, 6.06, 17.81], [4.2, 4.85, 19.52], [2.1, 3.64, 21.19], [4.22, 0.0, 3.67], [6.33, 1.23, 5.34], [8.44, 2.44, 7.06], [4.24, -0.0, 8.72], [6.34, 1.23, 10.48], [8.38, 2.45, 12.44], [6.28, 1.21, 14.4], [4.18, -0.01, 16.11], [8.4, 2.43, 17.81], [6.3, 1.21, 19.52], [4.2, -0.0, 21.2], [6.33, 3.65, 3.67], [8.43, 4.87, 5.34], [10.56, 6.1, 7.02], [6.32, 3.64, 8.74], [8.43, 4.86, 10.41], [10.52, 6.07, 12.43], [8.42, 4.85, 14.41], [6.29, 3.62, 16.13], [10.5, 6.06, 17.81], [8.41, 4.85, 19.52], [6.31, 3.64, 21.2]]}, "run_times": ["search for forms and paths on the learned potential PET-MAD (111 atoms): 2,231 s on 16 vCPUs (AMD EPYC).", "r²SCAN relaxations of forms, paths and saddles in the DFT code, 12 runs (111 to 127 atoms): 142 to 889 s each on 8 vCPUs (AMD EPYC, Intel Xeon).", "search for forms and paths on the learned potential PET-MAD, 5 runs (111 to 127 atoms): 4 to 1,394 s each on 8 vCPUs (AMD EPYC).", "r²SCAN single point, with a search for lower electronic states, in the DFT code, 10 runs (111 to 112 atoms): 416 to 861 s each on 8 vCPUs (AMD EPYC, Intel Xeon).", "PBEsol stresses of the perfect crystal, for its lattice, in the DFT code (2 atoms): 10 s on 16 vCPUs (AMD EPYC).", "PBEsol single point, with a search for lower electronic states, in the DFT code, 3 runs (111 to 112 atoms): 276 to 345 s each on 8 vCPUs (AMD EPYC, Intel Xeon).", "RPBE stresses of the perfect crystal, for its lattice, in the DFT code (2 atoms): 8 s on 16 vCPUs (AMD EPYC).", "RPBE single point, with a search for lower electronic states, in the DFT code, 3 runs (111 to 112 atoms): 248 to 334 s each on 8 vCPUs (AMD EPYC, Intel Xeon).", "r²SCAN single point, with a search for lower electronic states, in the DFT code, 8 runs (127 atoms): 27 to 39 s each on one H200.", "PBEsol single point, with a search for lower electronic states, in the DFT code, 2 runs (127 atoms): 15 to 18 s each on one H200.", "RPBE single point, with a search for lower electronic states, in the DFT code, 2 runs (127 atoms): 17 to 20 s each on one H200.", "r²SCAN single point, with a search for lower electronic states, in the DFT code (128 atoms): 207 s on 16 vCPUs (AMD EPYC).", "PBEsol single point, with a search for lower electronic states, in the DFT code (128 atoms): 87 s on 16 vCPUs (AMD EPYC).", "RPBE single point, with a search for lower electronic states, in the DFT code (128 atoms): 80 s on 16 vCPUs (AMD EPYC).", "r²SCAN relaxation (127 atoms): 121 s on 8 vCPUs (AMD EPYC).", "r²SCAN single point, with a search for lower electronic states, in the DFT code, 3 runs (127 to 432 atoms): 35 to 129 s each on one H100.", "r²SCAN relaxation (431 atoms): 15 s on one H100."]}